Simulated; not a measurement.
{"formula": "Al2Te5", "space_group": "Cmc2_1", "property": "band gap", "method": {"name": "HSE06, without phonons or spin–orbit coupling, but for the values that name the coupling", "program": "dft", "known_error": "In our tests on 150 semiconductors to which it gave 1 to 4 eV, HSE06 missed the measured gap by 0.3 eV on average, and was up to about 1 eV too narrow in ionic ones."}, "notes": ["HSE06's band edges were sought on its k-mesh, at points where the ground state's bands lie at or near their edges, and where its own levels pointed to a narrower gap. So a place that symmetry doesn't fix is usually taken from those bands, and is only rough.", "The change that spin–orbit coupling makes to the gap is from HSE06 made self-consistent with it.", "In our tests on 16 gaps under 4 eV, HSE06 with the coupling was 0.2 eV narrower than measured on average, and it can be 1 eV narrower in an ionic crystal.", "Coordinates of k are in the reciprocal axes of the conventional cell."], "structure": {"cell": {"a": 4.163, "b": 16.017, "c": 13.818}, "sites": [["Al", "4a", 0, 0.002, 0], ["Al", "4a", 0, 0.3867, 0.3529], ["Te", "4a", 0, 0.0153, 0.8073], ["Te", "4a", 0, 0.146, 0.5717], ["Te", "4a", 0, 0.2406, 0.2747], ["Te", "4a", 0, 0.307, 0.9225], ["Te", "4a", 0, 0.4003, 0.5465]], "relaxed_in": "r²SCAN+rVV10", "starting_structure": "a guess, made by putting other elements into another crystal's structure, and relaxing or resizing it with learned potentials"}, "values": {"band_gap_eV": 1.57, "gap_type": "indirect", "valence_top_at": "near k = (0.2, 0, 0)", "conduction_bottom_at": "near k = (0, 0, 0.27)", "least_direct_gap_eV": 1.73, "least_direct_gap_at": "zone-boundary point k = (0, 1, 0)", "band_gap_with_spin_orbit_eV": 1.35, "least_direct_gap_with_spin_orbit_eV": 1.46}, "ground_state": {"method": "r²SCAN+rVV10", "program": "dft", "energy_above_hull_meV_per_atom": 0, "band_gap_eV": 1.33, "band_gap_with_spin_orbit_eV": 1.12, "magnetic_order": "none"}, "run_times": {"this_property": ["HSE06 single point with band energies (14 atoms, 40 k-points, bands at 8 k-points): 52 s on 32 vCPUs (AMD EPYC).", "HSE06 single point with band energies (14 atoms, 10 k-points, bands at 5 k-points): 28 s on 16 vCPUs (AMD EPYC).", "HSE06+SOC single point with band energies (14 atoms, 10 k-points, bands at 5 k-points): 2.6 min on 32 vCPUs (AMD EPYC).", "Together these used 2.0 vCPU-hours."]}}